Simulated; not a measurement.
{"series": "Adsorption of CH4 on amorphous Al₂O₃", "what_changes": "how the surface is ended", "about": "These values are gathered from the members' own records, and the series may have further members that aren't given here. A pair of members is compared in the methods that have both. The methods disagree on it if two put it in opposite orders, each by more than any stated margin, and it's otherwise too close to tell if one is within that margin. Signs are counted likewise. A percentage is null where the mean size is within the margin. Agreement between methods doesn't show that they're right.", "quantities": [{"quantity": "adsorption energy, in eV", "methods_and_checks": ["Plane-wave PAW DFT, with one adsorbate in a periodic slab's cell. A learned potential proposed the poses, r²SCAN+rVV10 relaxed the best, and the other functionals took its lowest structure, which they relaxed again on metals and left as it was elsewhere, so another form may be lower in them. Each value is for the lowest structure found in which the adsorbate stays whole, counted from the clean slab and the free adsorbate, and is negative for binding. A member that reacted in every start, or in effect in its lowest structure, is missing. Reactions weren't searched for and no barrier was calculated, so a member with no remark on a lower product may be only metastable too. Members can also differ in their cell, as each one's coverage shows, and unlike surfaces in their slab's thickness and in how fully they're ended."], "members": [{"member": "bare amorphous Al₂O₃", "note": "0.9 per nm²; no bond to the surface; its class is unchecked against measurements. ", "r²SCAN+rVV10": -0.28, "rev-vdW-DF2": -0.22, "RPBE-D3": -0.22, "HSE06-D3": -0.28, "ωB97M-V": -0.27}, {"member": "amorphous Al₂O₃ with 7.2 F per nm²", "note": "0.9 per nm²; no bond to the surface; counted from a metastable form of the clean slab; its class is unchecked against measurements", "r²SCAN+rVV10": -0.28, "rev-vdW-DF2": -0.22, "RPBE-D3": -0.23, "HSE06-D3": -0.28, "ωB97M-V": -0.29}, {"member": "amorphous Al₂O₃ with 7.2 OH per nm²", "note": "0.9 per nm²; no bond to the surface; counted from a metastable form of the clean slab; its class is unchecked against measurements", "r²SCAN+rVV10": -0.22, "rev-vdW-DF2": -0.19, "RPBE-D3": -0.25, "HSE06-D3": -0.24, "ωB97M-V": -0.23}], "agreement": {"margin": 0.05, "all methods": {"on_each_member's_sign": {"agree": 3, "disagree": 0}, "on_each_pair's_order": {"agree": 0, "disagree": 0, "too_close_to_tell": 3}}, "rev-vdW-DF2 against r²SCAN+rVV10": {"on_each_member's_sign": {"agree": 3, "disagree": 0}, "on_each_pair's_order": {"agree": 0, "disagree": 0, "too_close_to_tell": 3}, "mean_difference": 0.05, "mean_absolute_difference_as_percent_of_the_mean_size": 19.2, "mean_absolute_difference_in_changes_between_members_as_percent_of_their_mean_size": null}, "RPBE-D3 against r²SCAN+rVV10": {"on_each_member's_sign": {"agree": 3, "disagree": 0}, "on_each_pair's_order": {"agree": 0, "disagree": 0, "too_close_to_tell": 3}, "mean_difference": 0.0267, "mean_absolute_difference_as_percent_of_the_mean_size": 17.9, "mean_absolute_difference_in_changes_between_members_as_percent_of_their_mean_size": null}, "HSE06-D3 against r²SCAN+rVV10": {"on_each_member's_sign": {"agree": 3, "disagree": 0}, "on_each_pair's_order": {"agree": 0, "disagree": 0, "too_close_to_tell": 3}, "mean_difference": -0.00667, "mean_absolute_difference_as_percent_of_the_mean_size": 2.6, "mean_absolute_difference_in_changes_between_members_as_percent_of_their_mean_size": null}, "ωB97M-V against r²SCAN+rVV10": {"on_each_member's_sign": {"agree": 3, "disagree": 0}, "on_each_pair's_order": {"agree": 1, "disagree": 0, "too_close_to_tell": 2}, "mean_difference": -0.00333, "mean_absolute_difference_as_percent_of_the_mean_size": 3.8, "mean_absolute_difference_in_changes_between_members_as_percent_of_their_mean_size": null}}}]}